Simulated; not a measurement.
{"property": "how strain changes a point defect's energies", "host": "4H-SiC", "formula": "SiC", "defect": "Al on a site of Si paired with As on a site of Si", "symbol": "Al_Si–As_Si", "method": "Plane-wave PAW DFT, in a supercell of 160 sites with one k-point away from Γ, Gaussian smearing of 0.01 eV and no symmetry, at 0 K and without vibrations, dispersion or spin–orbit coupling. Each charge starts from its own lowest site, structure and spin, which a search of many sites, rebonded shapes and random moves had found in r²SCAN and HSE06, without strain and with an older build. HSE06 relaxed the atoms to 0.005 eV/Å without strain, and to 0.01 at each strain of the series. DD-r²SCAN and r²SCAN each moved the atoms again, without strain. Each method has its own lattice and elastic constants, and its cutoff's middle is 390 eV in HSE06, 450 eV in DD-r²SCAN and 450 eV in r²SCAN. DD-r²SCAN is a dielectric-dependent global hybrid on r²SCAN, whose 15.1% of exact exchange is the inverse of r²SCAN's optical permittivity. G₀W₀ gives only the slope of the host's gap, on r²SCAN's orbitals and lattice and among 6×6×2 k-points. Each relaxed cell was searched for lower electronic states. A strained one starts from the unstrained structure and magnetic order, so another form may come lower under strain. Dipoles come from the stress less the perfect supercell's, averaged over the defect's own symmetry.", "known_error": "Against measurements, and as a share of their mean size, HSE06 missed the volumes of 12 dopants in Si, Ge, GaAs and diamond by 20% on average, the pressure shifts of 16 levels in Si, Ge, GaAs and InP by 19%, and the traceless dipoles of 6 defects in Si and diamond by 26%, with every clear sign right. Most of those levels' shifts are largely the band's own. No other host was checked, and so no oxide or nitride.", "definitions": "Strain and stress are positive in tension. The conventional cell's a lies along x and its b in the plane of x and y, and tensors are listed as xx, yy, zz, yz, xz and xy. The elastic dipole is minus the formation energy's slope in the strain, with the atoms' chemical potentials fixed. The relaxation volume is that energy's slope in the pressure, where 1 Å³ is 6.24 meV/GPa. It's the crystal's change of volume at a fixed number of sites. An atom's listed neighbours are only its nearest, and may leave out bonds that are over about a tenth longer. Under biaxial strain the crystal is a film on the named plane with a free face, and under uniaxial stress a bar along the named direction with free sides, both by linear elasticity. Slopes are for the printed orientation under each equivalent plane or direction. The series takes at each sign the one that lowers the energy most, as if the defect could turn. The values hold only for the printed form and its copies under the host's symmetry. Any form on an unlike site or along an unlike bond (basal instead of along c, or the reverse) wasn't strained, though it can lie close in energy and have slopes of the other sign.", "notes": [], "host_crystal": {"space_group": "P6_3mc", "a_b_c_Å": {"HSE06": [3.073, 3.073, 10.056], "DD-r²SCAN": [3.069, 3.069, 10.048], "r²SCAN": [3.078, 3.078, 10.077]}, "volume_per_atom_Å3": {"HSE06": 10.28, "DD-r²SCAN": 10.25, "r²SCAN": 10.33}, "bulk_modulus_GPa": {"HSE06": 233, "DD-r²SCAN": 235, "r²SCAN": 227}, "elastic_constants_in_HSE06_GPa": {"C11": 528, "C12": 115, "C13": 58, "C33": 577, "C44": 171, "C66": 207}, "band_gap_eV": {"HSE06": 3.15, "DD-r²SCAN": 3.51, "r²SCAN": 2.61}, "gap_under_pressure_meV_per_GPa": {"HSE06": 2.4, "DD-r²SCAN": 3.0, "r²SCAN": 2.2, "G₀W₀": 4.4}}, "states": [{"charge": 0, "net_spin_μB": 0, "structure_in_HSE06": {"point_group_within_0.1_Å": "m", "in_words": "One As has 4 C at 1.88 to 1.92 Å, and lies on a site of Si, which in the perfect crystal has 4 neighbours at a mean 1.88 Å. One Al has 4 C at 1.96 to 1.99 Å, and lies on a site of Si, which in the perfect crystal has 4 neighbours at a mean 1.89 Å.", "nearest_atoms_Å": ["As -0.79 -0.45 -1.26", "Al 0.79 0.45 1.26", "C -0.84 -0.49 0.62", "C 0.79 -1.35 -1.91", "C -2.35 -1.35 -1.92", "C -0.78 1.35 -1.91", "C 2.37 -0.49 0.58", "C 0.76 2.30 0.58", "C 0.76 0.44 3.23"]}, "Bader_charges_and_volumes_in_HSE06": "As +1.50 e and 10.6 Å³; Al +2.38 e and 4.1 Å³; the perfect host's C -2.86 e and 16.3 Å³; the perfect host's Si +2.86 e and 4.3 Å³", "elastic_dipole_eV": {"HSE06": [7.7, 7.9, 7.8, 0.0, 0.1, -0.1], "DD-r²SCAN": [7.8, 7.9, 7.9, 0.0, 0.1, -0.1], "r²SCAN": [7.8, 7.9, 7.9, 0.0, 0.1, -0.1]}, "relaxation_volume_Å3": {"HSE06": 5.4, "DD-r²SCAN": 5.4, "r²SCAN": 5.5}, "slopes_of_the_formation_energy": {"meV_per_%_of_biaxial_strain": {"(0 0 1)": {"HSE06": -141, "DD-r²SCAN": -143, "r²SCAN": -143}}, "meV_per_%_of_strain_under_uniaxial_stress": {"[1 0 0], [1 1 0]": {"HSE06": -55, "DD-r²SCAN": -56, "r²SCAN": -56}, "[0 1 0]": {"HSE06": -57, "DD-r²SCAN": -59, "r²SCAN": -59}}}}], "agreement_of_the_methods": "Each of the defect's volumes and slopes has 3 methods. Of the 4 that aren't close to zero, they agree on every sign, and their range is a median 3% of the largest size.", "series_in_HSE06": {"hydrostatic_pressure": {"volume_change_%": [-1.5, 0.0, 1.5], "pressure_GPa": [3.6, 0.0, -3.38], "band_gap_eV": [3.154, 3.146, 3.137], "charge_0": {"change_in_formation_energy_meV": [118, 0, -116], "mean_distance_from_As_to_its_4_nearest_C_Å": [1.901, 1.91, 1.92], "mean_distance_from_Al_to_its_4_nearest_C_Å": [1.961, 1.971, 1.982]}}, "biaxial_strain_on_(0 0 1)": {"strain_%": [-2.0, -1.0, 0.0, 1.0, 2.0], "stress_GPa": [-13.71, -6.58, 0.0, 6.06, 11.62], "volume_change_per_unit_strain": 1.8, "band_gap_eV": [2.986, 3.073, 3.146, 3.145, 3.042], "charge_0": {"change_in_formation_energy_meV": [286, 142, 0, -139, -276], "mean_distance_from_As_to_its_4_nearest_C_Å": [1.887, 1.899, 1.91, 1.922, 1.934], "mean_distance_from_Al_to_its_4_nearest_C_Å": [1.946, 1.958, 1.971, 1.984, 1.998]}}, "uniaxial_stress_along_[1 0 0]_unless_another_is_named": {"strain_%": [-1.0, 0.0, 1.0], "stress_GPa": [-5.12, 0.0, 4.87], "volume_change_per_unit_strain": 0.71, "band_gap_eV": [3.04, 3.146, 3.068], "charge_0": {"direction": ["[1 0 0]", null, "[0 1 0]"], "change_in_formation_energy_meV": [54, 0, -58], "mean_distance_from_As_to_its_4_nearest_C_Å": [1.906, 1.91, 1.915], "mean_distance_from_Al_to_its_4_nearest_C_Å": [1.966, 1.971, 1.977]}}}, "run_times": ["HSE06 relaxation and search for lower states of the perfect supercell, in the DFT code (160 atoms): 23 s on one H100.", "HSE06 relaxation and search for lower states, in the DFT code (160 atoms): 22 s on one H100.", "HSE06 relaxations and searches for lower states under strain of the perfect supercell, in the DFT code, 4 runs (160 atoms): 32 to 58 s each on one H200.", "HSE06 relaxations and searches for lower states under strain, in the DFT code (160 atoms): 129 s on one H100.", "DD-r²SCAN relaxation and search for lower states of the perfect supercell, in the DFT code (160 atoms): 25 s on one H200.", "DD-r²SCAN relaxation and search for lower states, in the DFT code (160 atoms): 26 s on one H100.", "r²SCAN relaxation and search for lower states of the perfect supercell, in the DFT code (160 atoms): 68 s on 8 vCPUs (AMD EPYC).", "r²SCAN relaxation and search for lower states, in the DFT code (160 atoms): 106 s on 8 vCPUs (AMD EPYC 9755)."]}